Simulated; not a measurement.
{"material": "Fm-3m CaO(100) on Pmc2₁ AlInN₂(010) [wurtzite (10-10)]", "family": "junctions of semiconductors and insulators", "design": {"substrate": "AlInN2", "film": "CaO", "fit": 1}, "method": "One abrupt interface between two stoichiometric slabs in vacuum, at 0 K, with the film strained to the substrate. Indices are on the axes of each space group's standard setting. Each crystal was relaxed beforehand in r²SCAN+rVV10 in VASP. The learned potential PET-MAD ranked its faces and endings, and with D3 chose the arrangement, and but for magnetic metals and some other magnets set the film's thinning and inner displacements and each slab's far face, which DFT holds as they are. r²SCAN+rVV10 in our DFT code (PAW, 480 eV, dipole correction) relaxed up to 6 Å on each side of the interface, and the same atoms of each slab alone, for up to three pairs of endings. The values are those of the pair with the highest work of separation less the cost of its two cuts, which is the potential's less what the bare slabs gain in DFT. Band edges are those of the unstrained bulk crystals in HSE06, plus any spin–orbit shift from r²SCAN in VASP, lined up by the atoms' potentials in each slab's middle, and followed to the interface along any field there.", "check_against_measurements": {"summary": "The valence offsets were compared with published measurements on 103 pairs, whatever face was measured, and the conduction offsets on 40, many of them derived from measured gaps. They were 0.91 and 0.93 eV off (root mean square). Half of the valence offsets were within 0.38 eV, but 19 missed by over 1 eV, and the worst by 3.9 eV. Sorted afterwards, those with a face that is said to be made neutral by a partly filled plane, or with a warning of a field, did no better than predicting no change, and those with a gap of over 6 eV were about 1.2 eV off. The work and the dipole are unchecked. About a fifth of the library was added after this comparison: most of its magnets, ordered alloys and semimetals, every crystal of over 24 atoms, and those with Pr, Nd or a noble gas.", "properties": {"valence offset": {"bar": "missed, with a mean error in a change of 0.92 eV, against a bar of 0.35 and 1.76 for predicting no change", "least_change_taken_as_resolved": "0.95 eV"}, "conduction offset": {"bar": "missed, with a mean error in a change of 0.70 eV, against a bar of 0.35 and 1.42 for predicting no change", "least_change_taken_as_resolved": "0.95 eV"}}}, "known_limit": "Our DFT code often warns that a k-mesh, which is shifted off Γ, lacks the crystal's symmetry. For 107 bulk crystals with that warning, the HSE06 gaps were within 0.1 eV of VASP's. Its effect on the slabs is untested.", "warnings": ["Under this face, AlInN₂'s ordered cell has planes with unlike shares of In and Al, where a random alloy's are alike. So its bare levels and the values belong to this ordering and ending, and needn't be the alloy's.", "AlInN₂ is a small ordered cell, which stands for a crystal whose mixed atoms are usually disordered. Its gap and band edges may differ from a random one's by a few tenths of an eV.", "Nothing tests how far the two crystals would react in time, or whether this interface could be grown. Other faces, endings or oxygen contents can give very different values."], "substrate": {"formula": "AlInN2", "space_group": "Pmc2_1", "lattice_lengths_A": [3.288, 5.762, 5.368], "face": "(010)", "cells_in_the_ending": 1, "outer_planes_before_relaxing": "InN, AlN at 1.0 Å, AlN at 2.7 Å", "on_the_relaxed_bare_face": "each element's outermost atom lies at a depth of 0.0 Å for N, 0.1 Å for In and 0.8 Å for Al", "hse06_gap_eV": 2.51, "r2scan_rvv10_gap_without_spin_orbit_coupling_eV": 1.75, "spin_orbit_coupling_included": true, "bare_ionisation_energy_eV": 6.04, "bare_electron_affinity_eV": 3.53}, "film": {"formula": "CaO", "space_group": "Fm-3m", "lattice_lengths_A": [4.793, 4.793, 4.793], "face": "(100)", "cells_in_the_ending": 1, "outer_planes_before_relaxing": "CaO, CaO at 2.4 Å", "on_the_relaxed_bare_face": "each element's outermost atom lies at a depth of 0.0 Å for Ca and 0.0 Å for O", "note": "The lattice lengths are the unstrained crystal's, and the bare levels the strained film's.", "hse06_gap_eV": 5.31, "r2scan_rvv10_gap_without_spin_orbit_coupling_eV": 4.16, "spin_orbit_coupling_included": false, "bare_ionisation_energy_eV": 4.84, "bare_electron_affinity_eV": -0.48}, "fit": "5 cells of CaO(100) on 3 of AlInN₂(010), with [011] along [100], in 53.0 Å² and 176 atoms; the film is strained by −3.0% and −5.0% in the plane and +2.2% along its normal", "values": {"valence_offset_eV": -0.73, "conduction_offset_eV": 2.07, "work_of_separation_J_per_m2": 1.1, "shortest_distance_across_A": 2.23, "interface_dipole_eV": -1.93, "alignment": "straddling (type I), with the lower conduction edge in AlInN₂ and the higher valence edge in AlInN₂"}, "standard_errors": {}, "definitions": {"valence_offset_eV": "The film's valence edge less the substrate's.", "conduction_offset_eV": "The film's conduction edge less the substrate's.", "work_of_separation_J_per_m2": "The energy to part the interface into two relaxed slabs, with the film still strained.", "shortest_distance_across_A": "The shortest distance between an atom of the substrate and one of the film.", "interface_dipole_eV": "How far joining raises the film's levels against the substrate's, from where a common vacuum level puts them."}, "search": ["the learned potential PET-MAD, with D3's dispersion, relaxed 32 placings, and has a work of separation of 1.10 J/m² for this one", "AlInN₂ ends, before relaxing and in one cell of its face, in InN, AlN at 1.0 Å, AlN at 2.7 Å", "CaO ends, before relaxing and in one cell of its face, in CaO, CaO at 2.4 Å", "AlInN₂'s indices are on its ordered cell's axes, and its (010) is the (10-10) face of its parent wurtzite"], "other_endings": [], "bonding": "shortest distance across 2.23 Å (O–In, the film's atom first); contacts within 1.17 times their covalent radii and 0.7 Å of both atoms' shortest: O–In 5.7 per nm² at 2.23–2.37 Å, Ca–N 7.6 per nm² at 2.68–2.82 Å, Ca–Al 5.7 per nm² at 2.99–3.35 Å", "structure": {"cell_A": [[3.288, 0.0, 0.0], [0.0, 16.105, 0.0], [0.0, 0.0, 53.76]], "symbols": "In N Al N N Al N In In N Al N N Al N In In N Al N N Al N In In N Al N N Al N In In N Al N N Al N In In N Al N N Al N In In N Al N N Al N In In N Al N N Al N In In N Al N N Al N In In N Al N N Al N In In N Al N N Al N In In N Al N N Al N In Ca O Ca O Ca O Ca O Ca O Ca O Ca O Ca O Ca O Ca O Ca O Ca O Ca O Ca O Ca O Ca O Ca O Ca O Ca O Ca O Ca O Ca O Ca O Ca O Ca O Ca O Ca O Ca O Ca O Ca O Ca O Ca O Ca O Ca O Ca O Ca O Ca O Ca O Ca O Ca O", "substrate_atoms": 96, "positions_from_the_learned_potential_A": [[3.29, 5.17, 6.78], [3.29, 3.13, 6.62], [1.64, 2.66, 7.4], [1.64, 0.78, 7.64], [1.64, 3.48, 9.17], [1.64, 5.35, 9.38], [3.29, 0.51, 10.2], [3.29, 2.69, 10.26], [0.0, 5.36, 12.29], [0.0, 3.18, 12.37], [1.64, 2.67, 13.24], [1.64, 0.8, 13.39], [1.64, 3.48, 14.93], [1.64, 5.36, 15.08], [0.0, 0.5, 15.95], [0.0, 2.68, 16.03], [0.0, 5.36, 18.05], [0.0, 3.18, 18.13], [1.64, 2.67, 19.0], [1.64, 0.8, 19.15], [1.64, 3.48, 20.69], [1.64, 5.36, 20.85], [0.0, 0.5, 21.71], [0.0, 2.68, 21.79], [3.29, 5.39, 23.82], [0.0, 3.21, 23.92], [1.65, 2.69, 24.76], [1.65, 0.81, 24.84], [1.65, 3.43, 26.57], [1.64, 5.36, 26.67], [0.0, 0.33, 27.38], [0.0, 2.43, 27.49], [3.29, 10.54, 6.78], [3.29, 8.5, 6.62], [1.64, 8.03, 7.4], [1.64, 6.15, 7.64], [1.64, 8.84, 9.17], [1.64, 10.71, 9.38], [3.29, 5.88, 10.2], [3.29, 8.06, 10.26], [0.0, 10.73, 12.29], [0.0, 8.55, 12.37], [1.64, 8.04, 13.24], [1.64, 6.16, 13.39], [1.64, 8.85, 14.93], [1.64, 10.73, 15.08], [0.0, 5.87, 15.95], [0.0, 8.05, 16.03], [0.0, 10.73, 18.05], [0.0, 8.55, 18.13], [1.64, 8.04, 19.0], [1.64, 6.16, 19.15], [1.64, 8.85, 20.69], [1.64, 10.73, 20.85], [0.0, 5.87, 21.71], [0.0, 8.05, 21.79], [0.0, 10.71, 23.8], [0.0, 8.53, 23.9], [1.65, 8.03, 24.76], [1.64, 6.14, 24.93], [1.65, 8.91, 26.47], [1.65, 10.81, 26.61], [3.29, 5.9, 27.5], [0.0, 8.02, 27.45], [3.29, 15.91, 6.78], [3.29, 13.87, 6.62], [1.64, 13.4, 7.4], [1.64, 11.52, 7.64], [1.64, 14.21, 9.17], [1.64, 16.08, 9.38], [3.29, 11.25, 10.2], [3.29, 13.43, 10.26], [0.0, 16.1, 12.29], [0.0, 13.92, 12.37], [1.64, 13.41, 13.24], [1.64, 11.53, 13.39], [1.64, 14.22, 14.93], [1.64, 16.09, 15.08], [0.0, 11.24, 15.95], [0.0, 13.42, 16.03], [0.0, 16.1, 18.05], [0.0, 13.92, 18.13], [1.64, 13.41, 19.0], [1.64, 11.53, 19.15], [1.64, 14.22, 20.69], [1.64, 16.09, 20.85], [0.0, 11.24, 21.71], [0.0, 13.42, 21.79], [0.0, 16.1, 23.77], [0.0, 13.93, 23.88], [1.65, 13.38, 24.71], [1.65, 11.52, 24.86], [1.64, 14.17, 26.41], [1.65, 16.03, 26.48], [0.0, 11.29, 27.47], [0.0, 13.44, 27.49], [0.01, 14.57, 47.14], [1.65, 0.07, 47.09], [1.65, 0.07, 44.71], [0.0, 14.57, 44.69], [0.0, 14.57, 42.27], [1.65, 0.07, 42.27], [1.65, 0.07, 39.82], [0.0, 14.57, 39.82], [0.0, 14.57, 37.37], [1.65, 0.07, 37.37], [1.65, 0.07, 34.92], [0.0, 14.57, 34.92], [0.0, 14.59, 32.45], [1.65, 0.06, 32.37], [1.65, 0.06, 29.46], [0.01, 14.38, 29.66], [0.01, 11.34, 47.14], [1.65, 12.95, 47.09], [1.65, 12.96, 44.71], [0.0, 11.35, 44.69], [0.0, 11.35, 42.27], [1.65, 12.96, 42.27], [1.65, 12.96, 39.82], [0.0, 11.35, 39.82], [0.0, 11.35, 37.37], [1.65, 12.96, 37.37], [1.65, 12.96, 34.92], [0.0, 11.35, 34.92], [0.0, 11.29, 32.57], [1.65, 13.01, 32.52], [1.65, 12.82, 30.2], [0.0, 11.32, 30.4], [0.01, 8.12, 47.14], [1.65, 9.73, 47.09], [1.65, 9.74, 44.71], [0.0, 8.13, 44.69], [0.0, 8.13, 42.27], [1.65, 9.74, 42.27], [1.65, 9.74, 39.82], [0.0, 8.13, 39.82], [0.0, 8.13, 37.37], [1.65, 9.74, 37.37], [1.65, 9.74, 34.92], [0.0, 8.13, 34.92], [0.0, 8.12, 32.37], [1.65, 9.69, 32.51], [1.65, 9.88, 29.81], [0.01, 8.19, 29.67], [0.01, 4.9, 47.14], [1.65, 6.51, 47.09], [1.65, 6.52, 44.71], [0.0, 4.91, 44.69], [0.0, 4.91, 42.27], [1.65, 6.52, 42.27], [1.65, 6.52, 39.82], [0.0, 4.91, 39.82], [0.0, 4.91, 37.37], [1.65, 6.52, 37.37], [1.65, 6.52, 34.92], [0.0, 4.91, 34.92], [0.01, 4.96, 32.54], [1.65, 6.55, 32.5], [1.65, 6.37, 29.72], [0.0, 4.91, 30.31], [0.01, 1.68, 47.14], [1.65, 3.29, 47.09], [1.65, 3.3, 44.71], [0.0, 1.68, 44.69], [0.0, 1.68, 42.27], [1.65, 3.29, 42.27], [1.65, 3.29, 39.82], [0.0, 1.68, 39.82], [0.0, 1.68, 37.37], [1.65, 3.29, 37.37], [1.65, 3.29, 34.92], [0.0, 1.68, 34.92], [0.0, 1.66, 32.42], [1.65, 3.25, 32.52], [1.65, 3.39, 30.22], [0.0, 1.83, 29.83]], "relaxed_positions_A": [[3.29, 5.17, 6.78], [3.29, 3.13, 6.62], [1.64, 2.66, 7.4], [1.64, 0.78, 7.64], [1.64, 3.48, 9.17], [1.64, 5.35, 9.38], [3.29, 0.51, 10.2], [3.29, 2.69, 10.26], [0.0, 5.36, 12.29], [0.0, 3.18, 12.37], [1.64, 2.67, 13.24], [1.64, 0.8, 13.39], [1.64, 3.48, 14.93], [1.64, 5.36, 15.08], [0.0, 0.5, 15.95], [0.0, 2.68, 16.03], [0.0, 5.36, 18.05], [0.0, 3.18, 18.13], [1.64, 2.67, 19.0], [1.64, 0.8, 19.15], [1.64, 3.48, 20.69], [1.64, 5.36, 20.85], [0.0, 0.5, 21.71], [0.0, 2.68, 21.79], [3.29, 5.39, 23.83], [-0.0, 3.21, 23.93], [1.64, 2.68, 24.78], [1.64, 0.81, 24.85], [1.64, 3.42, 26.59], [1.64, 5.36, 26.69], [0.0, 0.32, 27.38], [0.0, 2.42, 27.51], [3.29, 10.54, 6.78], [3.29, 8.5, 6.62], [1.64, 8.03, 7.4], [1.64, 6.15, 7.64], [1.64, 8.84, 9.17], [1.64, 10.71, 9.38], [3.29, 5.88, 10.2], [3.29, 8.06, 10.26], [0.0, 10.73, 12.29], [0.0, 8.55, 12.37], [1.64, 8.04, 13.24], [1.64, 6.16, 13.39], [1.64, 8.85, 14.93], [1.64, 10.73, 15.08], [0.0, 5.87, 15.95], [0.0, 8.05, 16.03], [0.0, 10.73, 18.05], [0.0, 8.55, 18.13], [1.64, 8.04, 19.0], [1.64, 6.16, 19.15], [1.64, 8.85, 20.69], [1.64, 10.73, 20.85], [0.0, 5.87, 21.71], [0.0, 8.05, 21.79], [0.0, 10.71, 23.81], [0.0, 8.53, 23.91], [1.64, 8.03, 24.77], [1.64, 6.15, 24.94], [1.65, 8.9, 26.47], [1.64, 10.81, 26.62], [3.29, 5.89, 27.52], [0.0, 8.01, 27.46], [3.29, 15.91, 6.78], [3.29, 13.87, 6.62], [1.64, 13.4, 7.4], [1.64, 11.52, 7.64], [1.64, 14.21, 9.17], [1.64, 16.08, 9.38], [3.29, 11.25, 10.2], [3.29, 13.43, 10.26], [0.0, 16.1, 12.29], [0.0, 13.92, 12.37], [1.64, 13.41, 13.24], [1.64, 11.53, 13.39], [1.64, 14.22, 14.93], [1.64, 16.09, 15.08], [0.0, 11.24, 15.95], [0.0, 13.42, 16.03], [0.0, 16.1, 18.05], [0.0, 13.92, 18.13], [1.64, 13.41, 19.0], [1.64, 11.53, 19.15], [1.64, 14.22, 20.69], [1.64, 16.09, 20.85], [0.0, 11.24, 21.71], [0.0, 13.42, 21.79], [0.0, 16.1, 23.79], [0.0, 13.92, 23.88], [1.64, 13.37, 24.72], [1.64, 11.51, 24.86], [1.65, 14.17, 26.41], [1.64, 16.03, 26.49], [0.0, 11.28, 27.47], [0.0, 13.43, 27.51], [0.01, 14.57, 47.17], [1.65, 0.07, 47.12], [1.65, 0.08, 44.74], [0.0, 14.57, 44.72], [0.0, 14.57, 42.3], [1.65, 0.07, 42.3], [1.65, 0.07, 39.85], [0.0, 14.57, 39.85], [0.0, 14.57, 37.4], [1.65, 0.07, 37.4], [1.65, 0.07, 34.95], [0.0, 14.57, 34.95], [0.0, 14.59, 32.49], [1.65, 0.06, 32.37], [1.65, 0.06, 29.48], [0.0, 14.38, 29.65], [0.01, 11.35, 47.17], [1.65, 12.96, 47.12], [1.65, 12.96, 44.74], [0.0, 11.35, 44.72], [0.0, 11.35, 42.3], [1.65, 12.96, 42.3], [1.65, 12.96, 39.85], [0.0, 11.35, 39.85], [0.0, 11.35, 37.4], [1.65, 12.96, 37.4], [1.65, 12.96, 34.95], [0.0, 11.35, 34.95], [0.0, 11.29, 32.6], [1.65, 13.01, 32.54], [1.65, 12.84, 30.23], [0.0, 11.33, 30.42], [0.01, 8.12, 47.17], [1.65, 9.73, 47.12], [1.65, 9.74, 44.74], [0.0, 8.13, 44.72], [0.0, 8.13, 42.3], [1.65, 9.74, 42.3], [1.65, 9.74, 39.85], [0.0, 8.13, 39.85], [0.0, 8.13, 37.4], [1.65, 9.74, 37.4], [1.65, 9.74, 34.95], [0.0, 8.13, 34.95], [0.0, 8.13, 32.42], [1.65, 9.7, 32.53], [1.65, 9.88, 29.85], [0.0, 8.19, 29.68], [0.01, 4.9, 47.17], [1.65, 6.51, 47.12], [1.65, 6.52, 44.74], [0.0, 4.91, 44.72], [0.0, 4.91, 42.3], [1.65, 6.52, 42.3], [1.65, 6.52, 39.85], [0.0, 4.91, 39.85], [0.0, 4.91, 37.4], [1.65, 6.52, 37.4], [1.65, 6.52, 34.95], [0.0, 4.91, 34.95], [0.0, 4.96, 32.57], [1.65, 6.55, 32.51], [1.65, 6.38, 29.75], [0.0, 4.91, 30.34], [0.01, 1.68, 47.17], [1.65, 3.29, 47.12], [1.65, 3.3, 44.74], [0.0, 1.69, 44.72], [0.0, 1.68, 42.3], [1.65, 3.3, 42.3], [1.65, 3.3, 39.85], [0.0, 1.68, 39.85], [0.0, 1.68, 37.4], [1.65, 3.3, 37.4], [1.65, 3.3, 34.95], [0.0, 1.68, 34.95], [0.0, 1.66, 32.46], [1.65, 3.25, 32.54], [1.65, 3.4, 30.25], [0.0, 1.85, 29.81]], "largest_force_eV_per_A": 0.056}, "notes_on_the_results": {"warnings": ["In the slab of CaO, the elements' potentials have shifted from the bulk's by amounts that differ by 0.39 eV, and their mean places its edges."]}, "run_times": ["structure search with the learned potential PET-MAD and D3 (176 atoms): 192 s on 16 vCPUs (Intel Xeon).", "r²SCAN+rVV10 potentials and edges of a bulk crystal in our DFT code, 2 runs (2 to 8 atoms): 4 to 5 s each on 16 vCPUs (AMD EPYC).", "HSE06 band edges of a bulk crystal in our DFT code, 2 runs (2 to 8 atoms): 9 s each on 16 vCPUs (AMD EPYC).", "r²SCAN+rVV10 relaxation of a slab in our DFT code, 3 runs (80 to 176 atoms): 109 to 647 s each on 16 vCPUs (AMD EPYC).", "r²SCAN+rVV10 single point of a slab in our DFT code, 3 runs (80 to 176 atoms): 68 to 258 s each on 16 vCPUs (AMD EPYC, Intel Xeon)."]}